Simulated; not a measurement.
{"series": "Diffusion of the Cu vacancy along grain boundaries of CuAl2 (θ phase)", "what_changes": "the boundary", "about": "These values are gathered from the members' own records, and the series may have further members that aren't given here. A pair of members is compared in the methods that have both. The methods disagree on it if two put it in opposite orders, each by more than any stated margin, and it's otherwise too close to tell if one is within that margin. Signs are counted likewise. A percentage is null where the mean size is within the margin. Agreement between methods doesn't show that they're right.", "quantities": [{"quantity": "migration barrier in the easiest direction, in eV", "methods_and_checks": ["r²SCAN forms and saddles in the DFT code, from a learned potential's search, with the other methods as single points on those structures, scaled to their own lattices. They're at 0 K, with one defect in a small periodic cell. Each migration barrier counts from the lowest state in its own cell, so a boundary that binds the mover can have a higher one than the crystal and still carry more. A migration barrier leaves out the cost of forming the defect. Antisites weren't sought beside a guest, while one of the host's own defects stands for any small group that was found with that atom less or more. Too few measurements could be compared to pass or fail our migration barriers in conducting compounds. The mean error of r²SCAN was 1.56 eV for 3 loosely measured activation energies of guests in films of TiN (205% of their size, with all of ours too high). Such measurements disagree widely, and a film may have open gaps between its grains."], "members": [{"member": "(101)[010] symmetric tilt boundary", "r²SCAN": 1.08, "PBEsol": 1.09, "RPBE": 0.89}, {"member": "(112)[1-10] symmetric tilt boundary", "r²SCAN": 1.4, "PBEsol": 1.48, "RPBE": 1.21}, {"member": "Σ5 (310)[001] symmetric tilt boundary", "r²SCAN": 1.08, "PBEsol": 1.12, "RPBE": 0.92}, {"member": "(211) twin boundary", "r²SCAN": 0.79, "PBEsol": 0.88, "RPBE": 0.67}, {"member": "metastable form of the Σ5 (310)[001] symmetric tilt boundary", "note": "For the Cu vacancy, at the boundary: at its highest point along [001] the two sides have sheared by 0.9 Å, which one defect couldn't do to a wide boundary, so that barrier may depend on the cell's width. For the Cu vacancy, at the boundary: the host can rebuild around it into a structure that is 0.45 eV lower in r²SCAN, at the relaxations' settings. That was set aside, so its forms here are only metastable, and a route through rebuilt ones might have a lower top.", "r²SCAN": 0.7, "PBEsol": 0.41, "RPBE": 0.49}], "agreement": {"margin": 0.05, "all methods": {"on_each_member's_sign": {"agree": 5, "disagree": 0}, "on_each_pair's_order": {"agree": 9, "disagree": 0, "too_close_to_tell": 1}}, "PBEsol against r²SCAN": {"on_each_member's_sign": {"agree": 5, "disagree": 0}, "on_each_pair's_order": {"agree": 9, "disagree": 0, "too_close_to_tell": 1}, "mean_difference": -0.014, "mean_absolute_difference_as_percent_of_the_mean_size": 10.1, "mean_absolute_difference_in_changes_between_members_as_percent_of_their_mean_size": 49.1}, "RPBE against r²SCAN": {"on_each_member's_sign": {"agree": 5, "disagree": 0}, "on_each_pair's_order": {"agree": 9, "disagree": 0, "too_close_to_tell": 1}, "mean_difference": -0.174, "mean_absolute_difference_as_percent_of_the_mean_size": 17.2, "mean_absolute_difference_in_changes_between_members_as_percent_of_their_mean_size": 12.4}}}, {"quantity": "segregation energy of the lowest state, in eV (negative where it's bound)", "methods_and_checks": ["r²SCAN forms and saddles in the DFT code, from a learned potential's search, with the other methods as single points on those structures, scaled to their own lattices. They're at 0 K, with one defect in a small periodic cell. Each migration barrier counts from the lowest state in its own cell, so a boundary that binds the mover can have a higher one than the crystal and still carry more. A migration barrier leaves out the cost of forming the defect. Antisites weren't sought beside a guest, while one of the host's own defects stands for any small group that was found with that atom less or more. Too few measurements could be compared to pass or fail our migration barriers in conducting compounds. The mean error of r²SCAN was 1.56 eV for 3 loosely measured activation energies of guests in films of TiN (205% of their size, with all of ours too high). Such measurements disagree widely, and a film may have open gaps between its grains. "], "members": [{"member": "(101)[010] symmetric tilt boundary", "r²SCAN": -0.08, "PBEsol": -0.09, "RPBE": -0.09}, {"member": "(112)[1-10] symmetric tilt boundary", "r²SCAN": -0.79, "PBEsol": -0.81, "RPBE": -0.69}, {"member": "Σ5 (310)[001] symmetric tilt boundary", "r²SCAN": -0.25, "PBEsol": -0.26, "RPBE": -0.25}, {"member": "(211) twin boundary", "r²SCAN": -0.34, "PBEsol": -0.33, "RPBE": -0.3}, {"member": "metastable form of the Σ5 (310)[001] symmetric tilt boundary", "note": "For the Cu vacancy, at the boundary: at its highest point along [001] the two sides have sheared by 0.9 Å, which one defect couldn't do to a wide boundary, so that barrier may depend on the cell's width. For the Cu vacancy, at the boundary: the host can rebuild around it into a structure that is 0.45 eV lower in r²SCAN, at the relaxations' settings. That was set aside, so its forms here are only metastable, and a route through rebuilt ones might have a lower top.", "r²SCAN": -0.38, "PBEsol": -0.35, "RPBE": -0.36}], "agreement": {"margin": 0.05, "all methods": {"on_each_member's_sign": {"agree": 5, "disagree": 0}, "on_each_pair's_order": {"agree": 8, "disagree": 0, "too_close_to_tell": 2}}, "PBEsol against r²SCAN": {"on_each_member's_sign": {"agree": 5, "disagree": 0}, "on_each_pair's_order": {"agree": 9, "disagree": 0, "too_close_to_tell": 1}, "mean_difference": 0.0, "mean_absolute_difference_as_percent_of_the_mean_size": 4.3, "mean_absolute_difference_in_changes_between_members_as_percent_of_their_mean_size": 7.7}, "RPBE against r²SCAN": {"on_each_member's_sign": {"agree": 5, "disagree": 0}, "on_each_pair's_order": {"agree": 8, "disagree": 0, "too_close_to_tell": 2}, "mean_difference": 0.03, "mean_absolute_difference_as_percent_of_the_mean_size": 9.2, "mean_absolute_difference_in_changes_between_members_as_percent_of_their_mean_size": 16.8}}}, {"quantity": "migration barrier in the easiest direction less the perfect crystal's, in eV", "methods_and_checks": ["r²SCAN forms and saddles in the DFT code, from a learned potential's search, with the other methods as single points on those structures, scaled to their own lattices. They're at 0 K, with one defect in a small periodic cell. Each migration barrier counts from the lowest state in its own cell, so a boundary that binds the mover can have a higher one than the crystal and still carry more. A migration barrier leaves out the cost of forming the defect. Antisites weren't sought beside a guest, while one of the host's own defects stands for any small group that was found with that atom less or more. Too few measurements could be compared to pass or fail our migration barriers in conducting compounds. The mean error of r²SCAN was 1.56 eV for 3 loosely measured activation energies of guests in films of TiN (205% of their size, with all of ours too high). Such measurements disagree widely, and a film may have open gaps between its grains."], "members": [{"member": "(101)[010] symmetric tilt boundary", "r²SCAN": 0.25, "PBEsol": 0.3, "RPBE": 0.23}, {"member": "(112)[1-10] symmetric tilt boundary", "r²SCAN": 0.56, "PBEsol": 0.7, "RPBE": 0.55}, {"member": "Σ5 (310)[001] symmetric tilt boundary", "r²SCAN": 0.24, "PBEsol": 0.34, "RPBE": 0.26}, {"member": "(211) twin boundary", "r²SCAN": -0.05, "PBEsol": 0.1, "RPBE": 0.01}, {"member": "metastable form of the Σ5 (310)[001] symmetric tilt boundary", "note": "For the Cu vacancy, at the boundary: at its highest point along [001] the two sides have sheared by 0.9 Å, which one defect couldn't do to a wide boundary, so that barrier may depend on the cell's width. For the Cu vacancy, at the boundary: the host can rebuild around it into a structure that is 0.45 eV lower in r²SCAN, at the relaxations' settings. That was set aside, so its forms here are only metastable, and a route through rebuilt ones might have a lower top.", "r²SCAN": -0.14, "PBEsol": -0.37, "RPBE": -0.17}], "agreement": {"margin": 0.05, "all methods": {"on_each_member's_sign": {"agree": 4, "disagree": 0, "too_close_to_tell": 1}, "on_each_pair's_order": {"agree": 9, "disagree": 0, "too_close_to_tell": 1}}, "PBEsol against r²SCAN": {"on_each_member's_sign": {"agree": 4, "disagree": 0, "too_close_to_tell": 1}, "on_each_pair's_order": {"agree": 9, "disagree": 0, "too_close_to_tell": 1}, "mean_difference": 0.042, "mean_absolute_difference_as_percent_of_the_mean_size": 54.0, "mean_absolute_difference_in_changes_between_members_as_percent_of_their_mean_size": 50.0}, "RPBE against r²SCAN": {"on_each_member's_sign": {"agree": 4, "disagree": 0, "too_close_to_tell": 1}, "on_each_pair's_order": {"agree": 9, "disagree": 0, "too_close_to_tell": 1}, "mean_difference": 0.004, "mean_absolute_difference_as_percent_of_the_mean_size": 11.3, "mean_absolute_difference_in_changes_between_members_as_percent_of_their_mean_size": 12.9}}}, {"quantity": "activation energy of that mover's dilute flux in the easiest direction less the perfect crystal's, in eV (with the segregation energy counted)", "methods_and_checks": ["r²SCAN forms and saddles in the DFT code, from a learned potential's search, with the other methods as single points on those structures, scaled to their own lattices. They're at 0 K, with one defect in a small periodic cell. Each migration barrier counts from the lowest state in its own cell, so a boundary that binds the mover can have a higher one than the crystal and still carry more. A migration barrier leaves out the cost of forming the defect. Antisites weren't sought beside a guest, while one of the host's own defects stands for any small group that was found with that atom less or more. Too few measurements could be compared to pass or fail our migration barriers in conducting compounds. The mean error of r²SCAN was 1.56 eV for 3 loosely measured activation energies of guests in films of TiN (205% of their size, with all of ours too high). Such measurements disagree widely, and a film may have open gaps between its grains. "], "members": [{"member": "(101)[010] symmetric tilt boundary", "r²SCAN": 0.17, "PBEsol": 0.22, "RPBE": 0.15}, {"member": "(112)[1-10] symmetric tilt boundary", "r²SCAN": -0.23, "PBEsol": -0.12, "RPBE": -0.14}, {"member": "Σ5 (310)[001] symmetric tilt boundary", "r²SCAN": -0.01, "PBEsol": 0.07, "RPBE": 0.0}, {"member": "(211) twin boundary", "r²SCAN": -0.39, "PBEsol": -0.23, "RPBE": -0.29}, {"member": "metastable form of the Σ5 (310)[001] symmetric tilt boundary", "note": "For the Cu vacancy, at the boundary: at its highest point along [001] the two sides have sheared by 0.9 Å, which one defect couldn't do to a wide boundary, so that barrier may depend on the cell's width. For the Cu vacancy, at the boundary: the host can rebuild around it into a structure that is 0.45 eV lower in r²SCAN, at the relaxations' settings. That was set aside, so its forms here are only metastable, and a route through rebuilt ones might have a lower top.", "r²SCAN": -0.51, "PBEsol": -0.73, "RPBE": -0.53}], "agreement": {"margin": 0.05, "all methods": {"on_each_member's_sign": {"agree": 4, "disagree": 0, "too_close_to_tell": 1}, "on_each_pair's_order": {"agree": 10, "disagree": 0}}, "PBEsol against r²SCAN": {"on_each_member's_sign": {"agree": 4, "disagree": 0, "too_close_to_tell": 1}, "on_each_pair's_order": {"agree": 10, "disagree": 0}, "mean_difference": 0.036, "mean_absolute_difference_as_percent_of_the_mean_size": 47.3, "mean_absolute_difference_in_changes_between_members_as_percent_of_their_mean_size": 47.1}, "RPBE against r²SCAN": {"on_each_member's_sign": {"agree": 4, "disagree": 0, "too_close_to_tell": 1}, "on_each_pair's_order": {"agree": 10, "disagree": 0}, "mean_difference": 0.032, "mean_absolute_difference_as_percent_of_the_mean_size": 18.3, "mean_absolute_difference_in_changes_between_members_as_percent_of_their_mean_size": 20.1}}}]}